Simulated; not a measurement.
{"formula": "MgNi7Sb2", "space_group": "I4/mmm", "property": "Bader charges", "method": {"name": "r²SCAN, with Bader's analysis of the density", "program": "our DFT code", "known_error": "In our tests on over 100 crystals, our DFT code's and VASP's mean charges of an element differed by 0.01 e in the median, and by about 0.3 e at most, in perchlorates, where our DFT code's match a calculation with all the electrons."}, "notes": ["Sites are numbered by element in the order of the structure's list, and are given only where an element's atoms differ by 0.05 e or more.", "A Bader charge is not an oxidation state: in a salt it's usually smaller, and in an alloy it also counts how the atoms share the space.", "Our own script averages the atoms' charges, and gives any maximum of the density on a bond between two like atoms of a non-metal or metalloid to those atoms.", "Electrons between the atoms, as in an electride, count as an atom's unless the density has a maximum there.", "The values leave out spin–orbit coupling."], "caution": "The crystal's structure or ground state is in some doubt; see the notes after the results.", "values": {"mean_charges_e": {"Mg": 1.59, "Ni": -0.29, "Sb": 0.23}, "charges_of_unlike_sites_e": {"Ni1": -0.49, "Ni2": -0.11, "Ni3": -0.34}, "mean_basin_volumes_Å3": {"Mg": 4.8, "Ni": 13.6, "Sb": 20.0}}, "structure": {"cell": {"a": 3.618, "c": 21.394}, "sites": [["Mg", "2a", 0, 0, 0], ["Ni", "2b", 0, 0, 0.5], ["Ni", "4d", 0, 0.5, 0.25], ["Ni", "8g", 0, 0.5, 0.0836], ["Sb", "4e", 0, 0, 0.3331]], "relaxed_in": "r²SCAN", "starting_structure": "a guess, made by putting other elements into a known structure and scaling its cell"}, "ground_state": {"method": "r²SCAN", "program": "our DFT code", "energy_above_hull_meV_per_atom": 164, "magnetic_order": "ferromagnetic", "kind_of_order_is_decided_in_this_method": false}, "notes_on_the_results": {"notes": ["The remaining notes are on the crystal's structure and ground state.", "The magnetic order is undecided, since the lowest states are too close to rank with confidence. DFT often gives a metal weak moments that the real one lacks, so this one's may not be real."]}, "run_times": {"this_property": ["Our DFT code, r²SCAN single point with Bader charges (10 atoms, 784 k-points, spin-polarised): 46 s on 16 vCPUs (AMD EPYC)."]}}